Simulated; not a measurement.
{"film": "amorphous In–Ga–Zn oxide (In:Ga:Zn = 10:1:1)", "defect": "an added H₂ molecule", "series": "H₂ molecules in amorphous In–Ga–Zn oxide (In:Ga:Zn = 10:1:1), from site to site", "method": "Plane-wave PAW DFT in our DFT code, at the one k-point (¼, ¼, ¼) and at the film's own fixed lattice. r²SCAN found the structures, with the middle of a smooth cutoff at 330 eV in the searches and then at 540 eV. HSE06, DD-PBE0 and HISS are single points at those structures, at 510 eV. DD-PBE0 has 1/ε∞ = 0.25 of exact exchange, by the film's calculated ε∞, and HISS is a double range-separated hybrid. An even number of electrons was relaxed without spin, and then tested for a lower magnetic state in r²SCAN, but in the hybrids only at saddles with a narrow gap. \"HSE06, relaxed\" is no single point, but has each structure converged again in HSE06. At each charge DFT relaxed starting structures about the site, and for a full shell that stayed there a learned potential proposed more. The lowest form at the site was taken, which needn't be the lowest in the cell. Where hops were searched, it then settled, step by step, into any lower minimum that it reaches with its electrons kept, either over less than 0.2 eV or, if that minimum is no hop away, by a way no higher than its lowest hop. Values are for the settled form unless they say otherwise. Only intact H₂ was searched, and a split pair may lie lower. Its turning is treated as a harmonic vibration, which is crude in a wide void. A hop moves an O or H by over 1.5 Å to another site, or changes what an H is bonded to. It keeps any trapped electrons at every minimum and saddle on its way, and in r²SCAN has a barrier back of at least 0.15 eV. Its barrier is r²SCAN's highest saddle over the start, with no zero-point energy or correction for images. Where it has several, those within 0.1 eV of that one were tested too, and some lower ones, as where its prefactor is large. Its rate adds the waiting time over any of them that lengthens the wait by a quarter or more in some method. An untested one may still be the slowest. A rate is along that one way, and counts no time in any minimum but the start. A hop's end may fall further. A single hop may be undone, so these aren't the activation energies of diffusion. Climbing-image nudged elastic bands (NEBs) ran towards the likeliest neighbouring minima. A saddle was sought at each hump, and any that converged was relaxed down both sides, until saddles, or NEBs with no hump, joined the two ends, or a few rounds had run. The lowest hops found are given, with each sort of end in turn. Rates are from harmonic transition-state theory with quantum modes and no thermal expansion, times Skodje and Truhlar's tunnelling factor for a parabolic barrier. A prefactor is one saddle's rate divided by exp(−barrier/kT), so it includes the zero-point energy, which the barrier leaves out. Every method's rate has r²SCAN's prefactor, in which any other mode within 15 cm⁻¹ of zero counts as 15. The modes are the whole cell's, at the lower cutoff. Structures and charges are r²SCAN's. In, Ga and Zn count as bonded to O within 2.65, 2.35 and 2.5 Å, and to H within 2.45, 2.2 and 2.25. A bond to O is broken or made if it passes that by 0.15 Å on both sides. Coordinates are in Å from the O, the vacant site, the H or the middle of two H.", "film's_making": "The film is modelled by 7 cubic, periodic and stoichiometric cells of 177 atoms, with no surface and no hydrogen of their own. A learned potential cooled each from a melt, at 30 K/ps from 1,900 to 700 K, at no pressure. Most compositions were cooled more slowly, but those like this one then tend to crystallise. 1 more of this film's cells was dropped for beginning to crystallise. r²SCAN relaxed the cells to zero pressure, though a cube keeps a shear stress of about 1 GPa, and aged them: it put a vacancy (neutral, and +2) or a proton at each O, or a hydride beside each metal atom, relaxed, undid that and relaxed again, and kept any form that was over 0.04 eV lower with no O–O or metal–metal bond. A wider search can still find lower ones. A sputtered or ALD film isn't made so, and its structure may differ.", "known_errors": "At 34 sites r²SCAN's search was repeated with twice the effort and another seed. Of their 50 lowest barriers, 37 stayed within 0.05 eV. The rest moved by a median of 24%, and three several-fold, mostly as the defect began in another form. At the full cutoff and with opposite finite differences, 12 hops' r²SCAN prefactors moved by 0.08 of a decade (root mean square; 20%), but the harmonic approximation itself wasn't tested. Converged again in cells eight times as large, in r²SCAN at the lower cutoff, 61 barriers moved by 0.10 eV (root mean square; 12% of their mean), and most where the defect rearranges the film widely. Nine more had saddles whose filled level lay over r²SCAN's conduction edge or within 0.3 eV of it, and at least four of those ionised. Even with their electrons kept at the defect, the nine fell by 25% on average (17% in HSE06 at those structures), and two by over 75%. At the same structures, 31 r²SCAN barriers differed in VASP by 0.05 eV (root mean square; 6%). Against the RPA at the same structures, 36 barriers of defects with H were on average 12% lower in r²SCAN, and 7 to 8% in HSE06 and DD-PBE0, while HISS's scattered by 12%. For 24 of bare vacancies, the root mean square difference was 5% in HSE06 and DD-PBE0, 10% in r²SCAN and 14% in HISS.", "lab_check": "We found no measured barrier or rate that is known to be this defect's, so these values are unchecked. Models of films' anneals and transistors' drift that were built on like calculations have missed their tests against measurements.", "cell": {"atoms": "In60 Ga6 Zn6 O105", "side_Å": 13.24, "film's_density_g/cm³": 6.57}, "site": "cell 3, site 117, an O that was chosen beside its cell's widest void", "charges": [{"charge": "0", "start": {"hydrogen_is": "H₂", "hydrogen": [{"nearest_O_Å": 2.191, "its_metals": "Zn at 2.24 Å (4 O), In at 2.42 Å (4 O)", "other_H_Å": 0.749, "Bader_charge_e": -0.09}, {"nearest_O_Å": 2.188, "other_H_Å": 0.749, "Bader_charge_e": 0.07}]}, "search": "66 relaxations at neighbouring places, 47 NEBs and 47 saddles", "hops": [{"hop": "from H₂ to one H on metal and a hydroxyl", "saddles_on_the_way": 1, "H_moves_Å": [0.3, 1.96], "film's_change": {"furthest_move": "In by 0.60 Å", "move_over_0.5_Å": "1 In and 1 O", "bonds_broken": "1 In–O", "bonds_made": "1 In–O"}, "saddle": {"its_unstable_mode_moves_most": "H", "hydrogen": [{"nearest_O_Å": 2.285, "its_metals": "Zn at 2.03 Å (4 O)", "other_H_Å": 0.925, "Bader_charge_e": -0.38}, {"nearest_O_Å": 1.36, "next_O_Å": 2.33, "between_those_O_Å": 2.83, "nearest_O's_metals": "In at 2.12 Å (6 O), In at 2.30 Å (5 O), In at 2.32 Å (6 O)", "other_H_Å": 0.925, "Bader_charge_e": 0.35}], "atoms_within_3.5_Å_of_the_moving_H_xyz": "H 0.00 0.00 0.00; H 0.61 -0.44 0.54; O -0.85 0.69 -0.81; O -1.35 0.02 1.90; Zn 0.60 0.80 2.13; O 1.71 -0.98 -1.69; In 0.43 0.75 -2.50; O 1.85 1.78 1.05; O -1.56 -2.26 -0.56; In 2.85 0.22 -0.24; In -2.42 1.39 0.72; Zn -2.31 -1.58 1.22; In 0.28 -2.53 -1.71; In -2.33 -0.76 -1.85; O 2.23 1.72 -1.69; O -0.62 -1.11 -3.11", "imaginary_wavenumber_cm⁻¹": 743}, "end": {"hydrogen_is": "one H on metal and a hydroxyl", "hydrogen": [{"nearest_O_Å": 2.473, "its_metals": "Zn at 1.82 Å (4 O), In at 1.95 Å (4 O)", "other_H_Å": 2.414, "Bader_charge_e": -0.46}, {"nearest_O_Å": 0.972, "next_O_Å": 2.18, "between_those_O_Å": 2.77, "nearest_O's_metals": "In at 2.16 Å (6 O), In at 2.41 Å (6 O), In at 2.42 Å (5 O)", "other_H_Å": 2.414, "Bader_charge_e": 0.57}]}, "end_over_the_start_eV": {"r²SCAN": -0.47, "HSE06": -0.54, "DD-PBE0": -0.54, "HISS": -0.5, "HSE06, relaxed": -0.54}, "barrier_eV": {"r²SCAN": 0.28, "HSE06": 0.26, "DD-PBE0": 0.27, "HISS": 0.37, "HSE06, relaxed": 0.25}, "barrier's_range_across_methods": {"eV": 0.12, "percent_of_their_mean": 40}, "zero-point_change_eV": -0.02, "rates": {"100 °C": {"prefactor_THz": 4.7, "log10_of_the_rate_per_second": {"r²SCAN": 8.8, "HSE06": 9.1, "DD-PBE0": 9.0, "HISS": 7.7, "HSE06, relaxed": 9.2}, "range_in_decades": 1.6, "H's_rate_over_D's": 2.6}, "250 °C": {"prefactor_THz": 2.4, "log10_of_the_rate_per_second": {"r²SCAN": 9.6, "HSE06": 9.8, "DD-PBE0": 9.8, "HISS": 8.8, "HSE06, relaxed": 9.9}, "range_in_decades": 1.1, "H's_rate_over_D's": 2.3}, "400 °C": {"prefactor_THz": 1.6, "log10_of_the_rate_per_second": {"r²SCAN": 10.1, "HSE06": 10.2, "DD-PBE0": 10.2, "HISS": 9.4, "HSE06, relaxed": 10.3}, "range_in_decades": 0.9, "H's_rate_over_D's": 2.1}}}, {"hop": "from H₂ to one H on metal and a hydroxyl", "saddles_on_the_way": 1, "H_moves_Å": [0.56, 1.37], "film's_change": {"furthest_move": "O by 0.74 Å", "move_over_0.5_Å": "3 O and 1 In", "bonds_broken": "2 In–O and 1 Zn–O", "bonds_made": "1 In–O"}, "saddle": {"its_unstable_mode_moves_most": "H", "hydrogen": [{"nearest_O_Å": 2.259, "its_metals": "Zn at 1.93 Å (3 O)", "other_H_Å": 0.9, "Bader_charge_e": -0.36}, {"nearest_O_Å": 1.362, "next_O_Å": 2.92, "between_those_O_Å": 2.95, "nearest_O's_metals": "Zn at 1.96 Å (5 O), In at 2.11 Å (5 O), In at 2.18 Å (6 O)", "its_metals": "Zn at 2.03 Å (3 O)", "other_H_Å": 0.9, "Bader_charge_e": 0.33}], "atoms_within_3.5_Å_of_the_moving_H_xyz": "H 0.00 0.00 0.00; H 0.87 -0.19 -0.12; O -1.28 0.38 0.29; Zn 1.12 1.51 0.77; Zn -2.27 -1.16 -0.41; O -0.84 1.30 -2.48; O -0.66 -0.74 2.77; In -1.48 1.16 2.31; In -2.20 1.85 -0.91; O 1.71 0.81 2.39; O -1.41 -1.79 -2.13; O -0.21 2.85 1.46; O 2.16 2.34 -0.53; In 2.48 -2.18 -0.19; O 0.97 -2.95 -1.30; O 3.37 -0.38 -0.01", "imaginary_wavenumber_cm⁻¹": 600}, "end": {"hydrogen_is": "one H on metal and a hydroxyl", "hydrogen": [{"nearest_O_Å": 2.385, "its_metals": "Zn at 1.70 Å (3 O), In at 2.40 Å (4 O)", "other_H_Å": 1.402, "Bader_charge_e": -0.47}, {"nearest_O_Å": 0.998, "next_O_Å": 2.76, "between_those_O_Å": 2.92, "nearest_O's_metals": "Zn at 1.98 Å (5 O), In at 2.19 Å (5 O), In at 2.24 Å (6 O)", "other_H_Å": 1.402, "Bader_charge_e": 0.57}]}, "end_over_the_start_eV": {"r²SCAN": -0.05, "HSE06": -0.1, "DD-PBE0": -0.1, "HISS": -0.07, "HSE06, relaxed": -0.12}, "barrier_eV": {"r²SCAN": 0.3, "HSE06": 0.23, "DD-PBE0": 0.23, "HISS": 0.21, "HSE06, relaxed": 0.22}, "barrier's_range_across_methods": {"eV": 0.09, "percent_of_their_mean": 38}, "zero-point_change_eV": 0.0, "rates": {"100 °C": {"prefactor_THz": 5.6, "log10_of_the_rate_per_second": {"r²SCAN": 8.7, "HSE06": 9.7, "DD-PBE0": 9.6, "HISS": 9.9, "HSE06, relaxed": 9.8}, "range_in_decades": 1.2, "H's_rate_over_D's": 2.4}, "250 °C": {"prefactor_THz": 3.6, "log10_of_the_rate_per_second": {"r²SCAN": 9.6, "HSE06": 10.4, "DD-PBE0": 10.3, "HISS": 10.5, "HSE06, relaxed": 10.4}, "range_in_decades": 0.9, "H's_rate_over_D's": 2.2}, "400 °C": {"prefactor_THz": 2.7, "log10_of_the_rate_per_second": {"r²SCAN": 10.2, "HSE06": 10.7, "DD-PBE0": 10.7, "HISS": 10.8, "HSE06, relaxed": 10.8}, "range_in_decades": 0.7, "H's_rate_over_D's": 2.0}}}, {"hop": "H₂ moves to another place", "saddles_on_the_way": 2, "H_moves_Å": [2.9, 3.55], "film's_change": {"furthest_move": "O by 0.92 Å", "move_over_0.5_Å": "1 O", "bonds_broken": "1 In–O", "bonds_made": "1 In–O"}, "saddle": {"its_unstable_mode_moves_most": "H", "hydrogen": [{"nearest_O_Å": 2.259, "its_metals": "In at 2.25 Å (5 O)", "other_H_Å": 0.745, "Bader_charge_e": -0.04}, {"nearest_O_Å": 2.303, "its_metals": "In at 2.35 Å (5 O)", "other_H_Å": 0.745, "Bader_charge_e": 0.03}], "atoms_within_3.5_Å_of_the_moving_H_xyz": "H 0.00 0.00 0.00; H 0.61 -0.21 -0.36; In 1.02 -0.53 1.93; O -0.68 -1.70 1.32; O -0.08 1.65 -1.54; In -1.41 0.01 -2.01; O 1.51 1.45 1.69; O -0.24 -1.72 -2.07; O 2.28 -1.51 0.55; In 1.19 2.66 -0.06; O -2.92 0.26 -0.46; In -0.23 -2.94 -0.31; O 2.68 1.65 -1.25", "imaginary_wavenumber_cm⁻¹": 354}, "end": {"hydrogen_is": "H₂", "hydrogen": [{"nearest_O_Å": 1.908, "other_H_Å": 0.749, "Bader_charge_e": 0.02}, {"nearest_O_Å": 2.132, "its_metals": "In at 2.40 Å (4 O)", "other_H_Å": 0.749, "Bader_charge_e": -0.06}]}, "end_over_the_start_eV": {"r²SCAN": 0.67, "HSE06": 0.66, "DD-PBE0": 0.66, "HISS": 0.68, "HSE06, relaxed": 0.67}, "barrier_eV": {"r²SCAN": 0.83, "HSE06": 0.84, "DD-PBE0": 0.83, "HISS": 0.85, "HSE06, relaxed": 0.84}, "barrier's_range_across_methods": {"eV": 0.02, "percent_of_their_mean": 3}, "zero-point_change_eV": 0.02, "rates": {"100 °C": {"prefactor_THz": 3.9, "log10_of_the_rate_per_second": {"r²SCAN": 1.4, "HSE06": 1.3, "DD-PBE0": 1.4, "HISS": 1.1, "HSE06, relaxed": 1.3}, "range_in_decades": 0.3, "H's_rate_over_D's": 1.2}, "250 °C": {"prefactor_THz": 4.6, "log10_of_the_rate_per_second": {"r²SCAN": 4.7, "HSE06": 4.6, "DD-PBE0": 4.6, "HISS": 4.5, "HSE06, relaxed": 4.6}, "range_in_decades": 0.2, "H's_rate_over_D's": 1.3}, "400 °C": {"prefactor_THz": 5.0, "log10_of_the_rate_per_second": {"r²SCAN": 6.5, "HSE06": 6.4, "DD-PBE0": 6.5, "HISS": 6.3, "HSE06, relaxed": 6.4}, "range_in_decades": 0.2, "H's_rate_over_D's": 1.3}}}]}], "note_on_the_runs": "A run of rough relaxations has up to four, with the time of all and the steps of the longest.", "run_times": ["rough r²SCAN relaxations of a search, in our DFT code, 18 runs (179 atoms): 119 to 659 s each on 8 vCPUs (AMD EPYC).", "rough r²SCAN bands, with their saddles and descents, in our DFT code, 47 runs (179 atoms): 131 to 2,798 s each on 8 vCPUs (AMD EPYC, Intel Xeon).", "r²SCAN saddle search and single point, in our DFT code, 3 runs (179 atoms): 341 to 391 s each on 8 vCPUs (AMD EPYC).", "single points in HSE06, DD-PBE0, HISS, with the search for lower states, in our DFT code, 6 runs (179 atoms): 39 to 42 s each on one H200.", "HSE06 saddle search and single point, in our DFT code, 3 runs (179 atoms): 31 to 34 s each on one H200.", "r²SCAN relaxation and single point, in our DFT code, 3 runs (179 atoms): 250 to 274 s each on 8 vCPUs (AMD EPYC).", "HSE06 relaxation and single point, in our DFT code, 3 runs (179 atoms): 23 to 30 s each on one H200.", "the whole cell's rough r²SCAN force constants, by finite differences, in our DFT code, 4 runs (179 atoms): 211 to 230 s each on one H200."]}